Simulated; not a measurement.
{"material": "I-42d CuPN₂(101) on R-3m Ba₂PCl(10-14)", "family": "junctions of semiconductors and insulators", "design": {"substrate": "Ba2PCl", "film": "CuPN2", "fit": 1}, "method": "One abrupt interface between two stoichiometric slabs in vacuum, at 0 K, with the film strained to the substrate. Indices are on the axes of each space group's standard setting. Each crystal was relaxed beforehand in r²SCAN+rVV10 in VASP. The learned potential PET-MAD ranked its faces and endings, and with D3 chose the arrangement, and but for magnetic metals and some other magnets set the film's thinning and inner displacements and each slab's far face, which DFT holds as they are. r²SCAN+rVV10 in our DFT code (PAW, 480 eV, dipole correction) relaxed up to 6 Å on each side of the interface, and the same atoms of each slab alone, for up to three pairs of endings. The values are those of the pair with the highest work of separation less the cost of its two cuts, which is the potential's less what the bare slabs gain in DFT. Band edges are those of the unstrained bulk crystals in HSE06, plus any spin–orbit shift from r²SCAN in VASP, lined up by the atoms' potentials in each slab's middle, and followed to the interface along any field there.", "check_against_measurements": {"summary": "The valence offsets were compared with published measurements on 103 pairs, whatever face was measured, and the conduction offsets on 40, many of them derived from measured gaps. They were 0.91 and 0.93 eV off (root mean square). Half of the valence offsets were within 0.38 eV, but 19 missed by over 1 eV, and the worst by 3.9 eV. Sorted afterwards, those with a face that is said to be made neutral by a partly filled plane, or with a warning of a field, did no better than predicting no change, and those with a gap of over 6 eV were about 1.2 eV off. The work and the dipole are unchecked. About a fifth of the library was added after this comparison: most of its magnets, ordered alloys and semimetals, every crystal of over 24 atoms, and those with Pr, Nd or a noble gas.", "properties": {"valence offset": {"bar": "missed, with a mean error in a change of 0.92 eV, against a bar of 0.35 and 1.76 for predicting no change", "least_change_taken_as_resolved": "0.95 eV"}, "conduction offset": {"bar": "missed, with a mean error in a change of 0.70 eV, against a bar of 0.35 and 1.42 for predicting no change", "least_change_taken_as_resolved": "0.95 eV"}}}, "known_limit": "Our DFT code often warns that a k-mesh, which is shifted off Γ, lacks the crystal's symmetry. For 107 bulk crystals with that warning, the HSE06 gaps were within 0.1 eV of VASP's. Its effect on the slabs is untested.", "warnings": ["Nothing tests how far the two crystals would react in time, or whether this interface could be grown. Other faces, endings or oxygen contents can give very different values."], "caution": "Some of these results are doubtful; see the notes after them.", "substrate": {"formula": "Ba2PCl", "space_group": "R-3m", "lattice_lengths_A": [4.645, 4.645, 22.327], "face": "(10-14)", "cells_in_the_ending": 1, "outer_planes_before_relaxing": "Ba₂PCl, Ba₂PCl at 3.4 Å", "on_the_relaxed_bare_face": "each element's outermost atom lies at a depth of 0.0 Å for Ba, 0.1 Å for Cl and 0.1 Å for P", "hse06_gap_eV": 1.82, "r2scan_rvv10_gap_without_spin_orbit_coupling_eV": 1.33, "spin_orbit_coupling_included": true, "bare_ionisation_energy_eV": 3.66, "bare_electron_affinity_eV": 1.84}, "film": {"formula": "CuPN2", "space_group": "I-42d", "lattice_lengths_A": [4.45, 4.45, 7.667], "face": "(101)", "cells_in_the_ending": 2, "outer_planes_before_relaxing": "Cu, N at 0.5 Å, Cu at 1.0 Å, P₂N₂ at 1.8 Å", "on_the_relaxed_bare_face": "each element's outermost atom lies at a depth of 0.0 Å for Cu, 0.1 Å for N and 1.4 Å for P", "note": "The lattice lengths are the unstrained crystal's, and the bare levels the strained film's.", "hse06_gap_eV": 3.29, "r2scan_rvv10_gap_without_spin_orbit_coupling_eV": 2.12, "spin_orbit_coupling_included": true, "bare_ionisation_energy_eV": 6.76, "bare_electron_affinity_eV": 3.48}, "fit": "2 cells of CuPN₂(101) on 1 of Ba₂PCl(10-14), with [010] along [1-210], in 42.6 Å² and 108 atoms; the film is strained by +4.4% and +3.5% in the plane and −2.6% along its normal", "values": {"valence_offset_eV": -0.46, "conduction_offset_eV": 1.02, "work_of_separation_J_per_m2": 2.0, "shortest_distance_across_A": 2.16, "interface_dipole_eV": 2.65, "alignment": "straddling (type I), with the lower conduction edge in Ba₂PCl and the higher valence edge in Ba₂PCl"}, "standard_errors": {}, "definitions": {"valence_offset_eV": "The film's valence edge less the substrate's.", "conduction_offset_eV": "The film's conduction edge less the substrate's.", "work_of_separation_J_per_m2": "The energy to part the interface into two relaxed slabs, with the film still strained.", "shortest_distance_across_A": "The shortest distance between an atom of the substrate and one of the film.", "interface_dipole_eV": "How far joining raises the film's levels against the substrate's, from where a common vacuum level puts them."}, "search": ["the learned potential PET-MAD, with D3's dispersion, relaxed 32 placings, and has a work of separation of 1.97 J/m² for this one", "Ba₂PCl ends, before relaxing and in one cell of its face, in Ba₂PCl, Ba₂PCl at 3.4 Å", "CuPN₂(101) is made neutral by a partly filled outer plane, and ends, before relaxing and in 2 cells of its face, in Cu, N at 0.5 Å, Cu at 1.0 Å, P₂N₂ at 1.8 Å"], "other_endings": [], "bonding": "shortest distance across 2.16 Å (P–P, the film's atom first); contacts within 1.17 times their covalent radii and 0.7 Å of both atoms' shortest: P–P 2.3 per nm² at 2.16 Å, Cu–Cl 2.3 per nm² at 2.26 Å, N–Ba 11.7 per nm² at 2.63–2.98 Å, Cu–Ba 2.3 per nm² at 3.06 Å, P–Ba 2.3 per nm² at 3.34 Å", "structure": {"cell_A": [[4.645, 0.0, 0.0], [0.0, 9.173, 0.0], [0.0, 0.0, 53.76]], "symbols": "Ba P Cl Ba Ba P Cl Ba Ba P Cl Ba Ba P Cl Ba Ba P Cl Ba Ba P Cl Ba Ba P Cl Ba Cu N Cu N N P P N N P P N N Cu Cu N N Cu Cu N N P P N N P P N N Cu Cu N N Cu Cu N N P P N N P P N N Cu Cu N N Cu Cu N N P P N N P P N N Cu Cu N N Cu Cu N N P P N N P P N N Cu N Cu", "substrate_atoms": 28, "positions_from_the_learned_potential_A": [[2.32, 2.25, 6.91], [4.64, 4.26, 7.03], [0.0, 8.94, 7.01], [2.32, 6.43, 7.08], [4.64, 4.47, 10.12], [2.32, 6.61, 10.21], [2.32, 2.02, 10.17], [0.0, 8.75, 10.32], [2.32, 6.79, 13.39], [0.0, 8.94, 13.49], [0.0, 4.35, 13.49], [2.32, 1.92, 13.59], [0.0, 9.14, 16.65], [2.32, 2.12, 16.75], [2.32, 6.71, 16.75], [4.64, 4.27, 16.85], [2.32, 2.32, 19.91], [0.0, 4.47, 20.01], [0.0, 9.06, 20.01], [2.32, 6.62, 20.12], [0.01, 4.55, 23.09], [2.32, 6.76, 23.41], [2.28, 1.93, 23.04], [4.64, 8.87, 23.67], [2.39, 6.28, 26.62], [4.57, 8.38, 27.26], [4.52, 2.79, 25.64], [2.3, 1.4, 27.34], [2.74, 2.68, 46.85], [4.3, 1.7, 46.77], [2.98, 0.37, 46.04], [1.52, 3.27, 45.5], [3.88, 7.84, 45.5], [0.36, 2.06, 45.4], [2.71, 6.64, 45.45], [3.42, 5.21, 44.88], [1.18, 0.6, 44.9], [2.7, 3.79, 44.46], [0.41, 8.34, 44.47], [3.88, 2.6, 44.18], [1.54, 7.14, 44.2], [2.73, 0.95, 43.56], [0.38, 5.52, 43.65], [1.89, 4.11, 43.02], [4.23, 8.71, 43.03], [0.39, 2.74, 42.51], [2.68, 7.35, 42.52], [1.53, 1.06, 41.8], [3.85, 5.64, 41.81], [0.36, 9.03, 41.63], [2.68, 4.45, 41.63], [3.41, 3.01, 41.16], [1.09, 7.6, 41.16], [2.69, 1.57, 40.72], [0.37, 6.15, 40.72], [3.84, 0.36, 40.54], [1.52, 4.95, 40.54], [2.71, 7.87, 39.81], [0.39, 3.28, 39.81], [1.92, 1.85, 39.29], [4.25, 6.44, 39.29], [0.39, 0.44, 38.78], [2.71, 5.02, 38.78], [1.52, 7.93, 38.04], [3.84, 3.34, 38.04], [0.37, 6.73, 37.86], [2.69, 2.14, 37.86], [3.41, 0.7, 37.41], [1.09, 5.29, 37.41], [2.69, 8.43, 36.97], [0.37, 3.84, 36.97], [3.84, 7.22, 36.79], [1.52, 2.64, 36.79], [2.71, 5.56, 36.06], [0.39, 0.97, 36.06], [1.92, 8.71, 35.54], [4.25, 4.13, 35.54], [0.39, 7.3, 35.03], [2.71, 2.71, 35.03], [1.52, 5.62, 34.29], [3.84, 1.03, 34.29], [0.37, 4.41, 34.11], [2.69, 9.0, 34.11], [3.41, 7.56, 33.66], [1.09, 2.97, 33.66], [2.69, 6.13, 33.23], [0.36, 1.54, 33.21], [3.84, 4.93, 33.04], [1.53, 0.35, 33.02], [2.72, 3.25, 32.36], [0.37, 7.87, 32.29], [1.92, 6.46, 31.81], [4.21, 1.83, 31.8], [0.4, 5.04, 31.35], [2.65, 0.45, 31.2], [1.51, 3.36, 30.66], [3.87, 8.03, 30.52], [0.33, 2.18, 30.38], [2.72, 6.82, 30.41], [3.45, 5.37, 29.94], [1.05, 0.79, 29.8], [2.62, 3.93, 29.52], [0.4, 8.46, 29.35], [3.8, 2.74, 29.33], [1.59, 7.27, 29.33], [0.48, 5.63, 28.9], [1.9, 4.17, 28.11], [0.13, 3.54, 27.78]], "relaxed_positions_A": [[2.32, 2.25, 6.91], [4.64, 4.26, 7.03], [0.0, 8.94, 7.01], [2.32, 6.43, 7.08], [4.64, 4.47, 10.12], [2.32, 6.61, 10.21], [2.32, 2.02, 10.17], [0.0, 8.75, 10.32], [2.32, 6.79, 13.39], [0.0, 8.94, 13.49], [0.0, 4.35, 13.49], [2.32, 1.92, 13.59], [0.0, 9.14, 16.65], [2.32, 2.12, 16.75], [2.32, 6.71, 16.75], [4.64, 4.27, 16.85], [2.32, 2.32, 19.91], [0.0, 4.47, 20.01], [0.0, 9.06, 20.01], [2.32, 6.62, 20.12], [0.01, 4.58, 23.1], [2.32, 6.78, 23.42], [2.27, 1.96, 23.04], [4.64, 8.91, 23.64], [2.36, 6.28, 26.63], [4.55, 8.4, 27.26], [4.49, 2.81, 25.62], [2.28, 1.41, 27.32], [2.75, 2.68, 46.88], [4.31, 1.7, 46.8], [2.99, 0.37, 46.06], [1.53, 3.27, 45.52], [3.89, 7.84, 45.52], [0.37, 2.06, 45.43], [2.72, 6.64, 45.47], [3.43, 5.21, 44.9], [1.19, 0.6, 44.92], [2.71, 3.79, 44.49], [0.42, 8.34, 44.49], [3.9, 2.6, 44.21], [1.55, 7.14, 44.22], [2.74, 0.95, 43.58], [0.39, 5.52, 43.67], [1.9, 4.11, 43.05], [4.25, 8.71, 43.06], [0.4, 2.74, 42.53], [2.7, 7.35, 42.54], [1.54, 1.06, 41.82], [3.86, 5.64, 41.83], [0.37, 9.03, 41.65], [2.69, 4.45, 41.65], [3.42, 3.01, 41.19], [1.1, 7.6, 41.19], [2.7, 1.57, 40.75], [0.38, 6.15, 40.75], [3.85, 0.36, 40.57], [1.53, 4.95, 40.57], [2.72, 7.87, 39.83], [0.4, 3.28, 39.83], [1.94, 1.85, 39.32], [4.26, 6.44, 39.32], [0.4, 0.44, 38.8], [2.72, 5.02, 38.8], [1.53, 7.93, 38.07], [3.86, 3.34, 38.07], [0.38, 6.73, 37.89], [2.7, 2.14, 37.89], [3.42, 0.7, 37.44], [1.1, 5.29, 37.44], [2.7, 8.43, 37.0], [0.38, 3.84, 37.0], [3.85, 7.23, 36.82], [1.53, 2.64, 36.82], [2.72, 5.56, 36.08], [0.4, 0.97, 36.08], [1.94, 8.71, 35.57], [4.26, 4.13, 35.57], [0.4, 7.3, 35.05], [2.72, 2.71, 35.05], [1.53, 5.62, 34.32], [3.86, 1.03, 34.32], [0.38, 4.41, 34.14], [2.7, 9.0, 34.14], [3.42, 7.56, 33.69], [1.1, 2.97, 33.69], [2.7, 6.13, 33.25], [0.37, 1.54, 33.23], [3.85, 4.93, 33.06], [1.54, 0.34, 33.05], [2.73, 3.24, 32.37], [0.39, 7.86, 32.31], [1.94, 6.45, 31.83], [4.23, 1.83, 31.81], [0.4, 5.04, 31.38], [2.65, 0.44, 31.23], [1.52, 3.35, 30.66], [3.88, 8.01, 30.53], [0.34, 2.16, 30.39], [2.73, 6.8, 30.41], [3.43, 5.36, 29.94], [1.05, 0.77, 29.82], [2.62, 3.9, 29.51], [0.41, 8.44, 29.36], [3.82, 2.73, 29.34], [1.59, 7.26, 29.34], [0.48, 5.57, 28.94], [1.91, 4.14, 28.1], [0.11, 3.53, 27.75]], "largest_force_eV_per_A": 0.013}, "notes_on_the_results": {"warnings": ["Alone, the slab of CuPN₂ carries a field, by which its bare levels were moved 0.41 eV.", "Alone, the slab of CuPN₂ has states deep in its gap, as a face that isn't fully reconstructed does. Its bare levels, the dipole and the work may therefore be far from a real surface's, and so may the line-up where the crystals hardly bond.", "The joined cell has next to no gap in r²SCAN, so the offsets depend on how the states there are filled.", "The joined cell has rearranged, moving an atom of Cl in Ba₂PCl by 2.0 Å, and another search could end elsewhere."]}, "run_times": ["structure search with the learned potential PET-MAD and D3 (108 atoms): 232 s on 16 vCPUs (AMD EPYC).", "r²SCAN+rVV10 potentials and edges of a bulk crystal in our DFT code, 2 runs (4 to 8 atoms): 6 s each on 16 vCPUs (AMD EPYC).", "HSE06 band edges of a bulk crystal in our DFT code, 2 runs (4 to 8 atoms): 8 to 13 s each on 16 vCPUs (AMD EPYC, Intel Xeon).", "r²SCAN+rVV10 relaxation of a slab in our DFT code, 3 runs (28 to 108 atoms): 52 to 199 s each on 16 vCPUs (AMD EPYC, Intel Xeon).", "r²SCAN+rVV10 single point of a slab in our DFT code, 3 runs (28 to 108 atoms): 12 to 172 s each on 16 vCPUs (AMD EPYC, Intel Xeon)."]}